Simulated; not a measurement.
{"material": "R-3m CaCN₂(01-12) on Fm-3m BaF₂(111)", "family": "junctions of semiconductors and insulators", "design": {"substrate": "BaF2", "film": "CaCN2", "fit": 1}, "method": "One abrupt interface between two stoichiometric slabs in vacuum, at 0 K, with the film strained to the substrate. Indices are on the axes of each space group's standard setting. Each crystal was relaxed beforehand in r²SCAN+rVV10 in VASP. The learned potential PET-MAD ranked its faces and endings, and with D3 chose the arrangement, and but for magnetic metals and some other magnets set the film's thinning and inner displacements and each slab's far face, which DFT holds as they are. r²SCAN+rVV10 in our DFT code (PAW, 480 eV, dipole correction) relaxed up to 6 Å on each side of the interface, and the same atoms of each slab alone, for up to three pairs of endings. The values are those of the pair with the highest work of separation less the cost of its two cuts, which is the potential's less what the bare slabs gain in DFT. Band edges are those of the unstrained bulk crystals in HSE06, plus any spin–orbit shift from r²SCAN in VASP, lined up by the atoms' potentials in each slab's middle, and followed to the interface along any field there.", "check_against_measurements": {"summary": "The valence offsets were compared with published measurements on 103 pairs, whatever face was measured, and the conduction offsets on 40, many of them derived from measured gaps. They were 0.91 and 0.93 eV off (root mean square). Half of the valence offsets were within 0.38 eV, but 19 missed by over 1 eV, and the worst by 3.9 eV. Sorted afterwards, those with a face that is said to be made neutral by a partly filled plane, or with a warning of a field, did no better than predicting no change, and those with a gap of over 6 eV were about 1.2 eV off. The work and the dipole are unchecked. About a fifth of the library was added after this comparison: most of its magnets, ordered alloys and semimetals, every crystal of over 24 atoms, and those with Pr, Nd or a noble gas.", "properties": {"valence offset": {"bar": "missed, with a mean error in a change of 0.92 eV, against a bar of 0.35 and 1.76 for predicting no change", "least_change_taken_as_resolved": "0.95 eV"}, "conduction offset": {"bar": "missed, with a mean error in a change of 0.70 eV, against a bar of 0.35 and 1.42 for predicting no change", "least_change_taken_as_resolved": "0.95 eV"}}}, "known_limit": "Our DFT code often warns that a k-mesh, which is shifted off Γ, lacks the crystal's symmetry. For 107 bulk crystals with that warning, the HSE06 gaps were within 0.1 eV of VASP's. Its effect on the slabs is untested.", "warnings": ["Nothing tests how far the two crystals would react in time, or whether this interface could be grown. Other faces, endings or oxygen contents can give very different values."], "substrate": {"formula": "BaF2", "space_group": "Fm-3m", "lattice_lengths_A": [6.155, 6.155, 6.155], "face": "(111)", "cells_in_the_ending": 1, "outer_planes_before_relaxing": "F, Ba at 0.9 Å, F at 1.8 Å", "on_the_relaxed_bare_face": "each element's outermost atom lies at a depth of 0.0 Å for F and 0.8 Å for Ba", "hse06_gap_eV": 8.84, "r2scan_rvv10_gap_without_spin_orbit_coupling_eV": 7.31, "spin_orbit_coupling_included": true, "bare_ionisation_energy_eV": 8.92, "bare_electron_affinity_eV": 0.09}, "film": {"formula": "CaCN2", "space_group": "R-3m", "lattice_lengths_A": [3.667, 3.667, 14.834], "face": "(01-12)", "cells_in_the_ending": 1, "outer_planes_before_relaxing": "N, CaC at 0.5 Å, N at 1.0 Å, N at 2.9 Å", "on_the_relaxed_bare_face": "each element's outermost atom lies at a depth of 0.0 Å for N, 0.3 Å for C and 0.3 Å for Ca", "note": "The lattice lengths are the unstrained crystal's, and the bare levels the strained film's.", "hse06_gap_eV": 4.85, "r2scan_rvv10_gap_without_spin_orbit_coupling_eV": 3.92, "spin_orbit_coupling_included": false, "bare_ionisation_energy_eV": 5.37, "bare_electron_affinity_eV": 0.52}, "fit": "4 cells of CaCN₂(01-12) on 5 of BaF₂(111), with [2-1-10] along [1-21], in 82.0 Å² and 202 atoms; the film is strained by +2.8% and +1.1% in the plane and −0.5% along its normal", "values": {"valence_offset_eV": 3.7, "conduction_offset_eV": -0.28, "work_of_separation_J_per_m2": 0.7, "shortest_distance_across_A": 2.28, "interface_dipole_eV": 0.15, "alignment": "straddling (type I), with the lower conduction edge in CaCN₂ and the higher valence edge in CaCN₂"}, "standard_errors": {}, "definitions": {"valence_offset_eV": "The film's valence edge less the substrate's.", "conduction_offset_eV": "The film's conduction edge less the substrate's.", "work_of_separation_J_per_m2": "The energy to part the interface into two relaxed slabs, with the film still strained.", "shortest_distance_across_A": "The shortest distance between an atom of the substrate and one of the film.", "interface_dipole_eV": "How far joining raises the film's levels against the substrate's, from where a common vacuum level puts them."}, "search": ["the learned potential PET-MAD, with D3's dispersion, relaxed 32 placings, and has a work of separation of 0.73 J/m² for this one", "BaF₂ ends, before relaxing and in one cell of its face, in F, Ba at 0.9 Å, F at 1.8 Å", "CaCN₂ ends, before relaxing and in one cell of its face, in N, CaC at 0.5 Å, N at 1.0 Å, N at 2.9 Å"], "other_endings": [], "bonding": "shortest distance across 2.28 Å (Ca–F, the film's atom first); contacts within 1.17 times their covalent radii and 0.7 Å of both atoms' shortest: Ca–F 4.9 per nm² at 2.28–2.38 Å, N–Ba 3.7 per nm² at 2.86–3.09 Å, C–Ba 2.4 per nm² at 3.18–3.20 Å", "structure": {"cell_A": [[0.0, 7.539, 0.0], [-10.881, -3.769, 0.0], [0.0, 0.0, 53.76]], "symbols": "F Ba F F Ba F F Ba F F Ba F F Ba F F Ba F F Ba F F Ba F F Ba F F Ba F F Ba F F Ba F F Ba F F Ba F F Ba F F Ba F F Ba F F Ba F F Ba F F Ba F F Ba F F Ba F F Ba F F Ba F F Ba F F Ba F F Ba F F Ba F F Ba F F Ba F N Ca C N N Ca C N N Ca C N N Ca C N N Ca C N N Ca C N N Ca C N N Ca C N N Ca C N N Ca C N N Ca C N N Ca C N N Ca C N N Ca C N N Ca C N N Ca C N N Ca C N N Ca C N N Ca C N N Ca C N N Ca C N N Ca C N N Ca C N N Ca C N N Ca C N N Ca C N N Ca C N N Ca C N", "substrate_atoms": 90, "positions_from_the_learned_potential_A": [[-8.7, -0.0, 7.15], [-6.53, 1.25, 7.98], [-8.71, 2.51, 8.89], [-6.53, 1.26, 10.62], [-8.71, 2.51, 11.53], [-8.7, -0.0, 12.43], [-8.7, 2.51, 14.21], [-8.7, -0.0, 15.1], [-6.53, 1.26, 15.99], [-8.7, -0.0, 17.76], [-6.53, 1.26, 18.65], [-8.7, 2.51, 19.54], [-6.53, 1.26, 21.32], [-8.69, 2.51, 22.19], [-8.68, 0.01, 23.11], [-8.67, 2.5, 24.91], [-8.68, -0.0, 25.78], [-5.94, 1.46, 27.0], [-4.35, -0.0, 7.15], [-2.18, 1.25, 7.98], [-4.35, 2.51, 8.89], [-2.18, 1.26, 10.62], [-4.36, 2.51, 11.53], [-4.35, -0.0, 12.43], [-4.35, 2.51, 14.21], [-4.35, -0.0, 15.1], [-2.18, 1.26, 15.99], [-4.35, -0.0, 17.76], [-2.18, 1.26, 18.65], [-4.35, 2.51, 19.54], [-2.18, 1.26, 21.32], [-4.36, 2.53, 22.22], [-4.35, -0.01, 23.09], [-4.42, 2.6, 24.87], [-4.26, -0.02, 25.7], [-2.12, 1.27, 26.18], [-6.53, 3.77, 7.15], [-4.36, 5.02, 7.98], [-6.53, -1.26, 8.89], [-4.35, 5.03, 10.62], [-6.53, -1.26, 11.53], [-6.53, 3.77, 12.43], [-6.53, -1.26, 14.21], [-6.53, 3.77, 15.1], [-4.35, 5.03, 15.99], [-6.53, 3.77, 17.76], [-4.35, 5.03, 18.65], [-6.53, -1.26, 19.54], [-4.35, 5.03, 21.32], [-6.54, -1.27, 22.21], [-6.56, 3.79, 23.19], [-6.54, -1.25, 24.94], [-6.6, 3.77, 25.89], [-4.52, 5.1, 26.74], [-10.88, 3.77, 7.15], [-8.71, -2.52, 7.98], [-0.0, 2.51, 8.89], [-8.7, -2.51, 10.62], [-0.0, 2.51, 11.53], [0.0, 0.0, 12.43], [-10.88, -1.26, 14.21], [0.0, 0.0, 15.1], [-8.7, -2.51, 15.99], [0.0, 0.0, 17.76], [-8.7, -2.51, 18.65], [-10.88, -1.26, 19.54], [-8.7, -2.51, 21.32], [-0.01, 2.53, 22.21], [-10.87, 3.76, 23.09], [-10.83, -1.16, 24.86], [-0.04, 7.5, 25.68], [-9.03, -2.4, 26.72], [-2.18, 3.77, 7.15], [-0.0, 5.02, 7.98], [-2.18, 6.28, 8.89], [-10.88, 1.26, 10.62], [-2.18, 6.28, 11.53], [-2.18, 3.77, 12.43], [-2.18, 6.28, 14.21], [-2.18, 3.77, 15.1], [-10.88, 1.26, 15.99], [-2.18, 3.77, 17.76], [0.0, 5.03, 18.65], [-2.18, 6.28, 19.54], [0.0, 5.03, 21.32], [-2.18, 6.26, 22.17], [-2.19, 3.76, 23.12], [-2.16, 6.18, 24.83], [-2.2, 3.76, 25.84], [-10.78, 1.3, 26.79], [-3.04, -0.49, 46.61], [-1.56, 5.16, 46.24], [-4.22, -0.49, 46.31], [-10.85, 3.28, 45.98], [-1.69, 5.16, 43.84], [-0.12, 7.05, 43.47], [-2.84, 5.16, 43.42], [-4.0, 1.4, 42.99], [-0.44, 7.0, 41.03], [-4.29, 5.21, 40.54], [-1.57, -0.44, 40.54], [-2.69, -0.35, 40.05], [-4.62, 5.12, 38.13], [-3.02, -0.44, 37.64], [-0.3, 5.21, 37.64], [-1.43, 1.54, 37.15], [-3.36, -0.54, 35.22], [-1.76, 5.21, 34.73], [-4.48, -0.44, 34.73], [-0.16, 7.19, 34.24], [-2.02, 5.26, 32.27], [-0.49, 7.16, 31.77], [-3.18, 5.27, 31.87], [-4.37, 1.51, 31.41], [-0.68, 7.25, 29.14], [-4.48, 5.26, 29.02], [-1.88, -0.3, 28.85], [-3.07, -0.32, 28.57], [-8.48, 3.28, 46.61], [-7.0, 1.4, 46.24], [-9.66, 3.28, 46.31], [-5.41, 3.28, 45.98], [-7.13, 1.39, 43.84], [-5.56, 3.28, 43.47], [-8.28, 1.39, 43.42], [-9.44, -2.37, 42.99], [-5.88, 3.23, 41.03], [-9.73, 1.44, 40.54], [-7.01, 3.33, 40.54], [-8.13, 3.42, 40.05], [-10.06, 1.35, 38.13], [-8.46, 3.33, 37.64], [-5.74, 1.44, 37.64], [-6.87, -2.23, 37.15], [-8.8, 3.23, 35.22], [-7.2, 1.44, 34.73], [-9.92, 3.33, 34.73], [-5.6, 3.42, 34.24], [-7.52, 1.5, 32.27], [-5.92, 3.39, 31.82], [-8.67, 1.51, 31.84], [-9.77, -2.29, 31.4], [-6.1, 3.47, 29.36], [-10.08, 1.47, 28.98], [-7.28, 3.33, 29.04], [-8.44, 3.2, 28.7], [-3.04, 3.28, 46.61], [-1.56, 1.4, 46.24], [-4.22, 3.28, 46.31], [-10.85, -0.49, 45.98], [-1.69, 1.39, 43.84], [-0.12, 3.28, 43.47], [-2.84, 1.39, 43.42], [-4.0, 5.16, 42.99], [-0.44, 3.23, 41.03], [-4.29, 1.44, 40.54], [-1.57, 3.33, 40.54], [-2.69, 3.42, 40.05], [-4.62, 1.35, 38.13], [-3.02, 3.33, 37.64], [-0.3, 1.44, 37.64], [-1.43, 5.31, 37.15], [-3.36, 3.23, 35.22], [-1.76, 1.44, 34.73], [-4.48, 3.33, 34.73], [-0.16, 3.42, 34.24], [-2.07, 1.48, 32.27], [-0.47, 3.35, 31.81], [-3.22, 1.5, 31.84], [-4.34, 5.27, 31.47], [-0.63, 3.25, 29.34], [-4.66, 1.53, 28.97], [-1.82, 3.27, 29.01], [-2.98, 3.33, 28.65], [-8.48, -0.49, 46.61], [-7.0, -2.37, 46.24], [-9.66, -0.49, 46.31], [-5.41, -0.49, 45.98], [-7.13, -2.38, 43.84], [-5.56, -0.49, 43.47], [-8.28, -2.38, 43.42], [-9.44, 1.4, 42.99], [-5.88, -0.54, 41.03], [-9.73, -2.32, 40.54], [-7.01, -0.44, 40.54], [-8.13, -0.35, 40.05], [-10.06, -2.42, 38.13], [-8.46, -0.44, 37.64], [-5.74, 5.21, 37.64], [-6.87, 1.54, 37.15], [-8.8, -0.54, 35.22], [-7.2, -2.32, 34.73], [-9.92, -0.44, 34.73], [-5.6, -0.35, 34.24], [-7.49, -2.28, 32.31], [-5.92, -0.39, 31.82], [-8.63, -2.29, 31.86], [-9.82, 1.51, 31.41], [-6.11, -0.45, 29.39], [-9.81, -2.29, 28.95], [-7.28, -0.35, 29.0], [-8.44, -0.27, 28.61]], "relaxed_positions_A": [[-8.7, -0.0, 7.15], [-6.53, 1.25, 7.98], [-8.71, 2.51, 8.89], [-6.53, 1.26, 10.62], [-8.71, 2.51, 11.53], [-8.7, 0.0, 12.43], [-8.7, 2.51, 14.21], [-8.7, 0.0, 15.1], [-6.53, 1.26, 15.99], [-8.7, 0.0, 17.76], [-6.53, 1.26, 18.65], [-8.7, 2.51, 19.54], [-6.53, 1.26, 21.32], [-8.69, 2.51, 22.21], [-8.67, 0.01, 23.11], [-8.66, 2.5, 24.9], [-8.64, 0.01, 25.79], [-5.95, 1.43, 26.96], [-4.35, -0.0, 7.15], [-2.18, 1.25, 7.98], [-4.35, 2.51, 8.89], [-2.18, 1.26, 10.62], [-4.36, 2.51, 11.53], [-4.35, 0.0, 12.43], [-4.35, 2.51, 14.21], [-4.35, 0.0, 15.1], [-2.18, 1.26, 15.99], [-4.35, 0.0, 17.76], [-2.18, 1.26, 18.65], [-4.35, 2.51, 19.54], [-2.18, 1.26, 21.32], [-4.36, 2.53, 22.24], [-4.35, -0.01, 23.08], [-4.42, 2.61, 24.87], [-4.25, -0.02, 25.69], [-2.12, 1.28, 26.14], [-6.53, 3.77, 7.15], [-4.36, 5.02, 7.98], [-6.53, -1.26, 8.89], [-4.35, 5.03, 10.62], [-6.53, -1.26, 11.53], [-6.53, 3.77, 12.43], [-6.53, -1.26, 14.21], [-6.53, 3.77, 15.1], [-4.35, 5.03, 15.99], [-6.53, 3.77, 17.76], [-4.35, 5.03, 18.65], [-6.53, -1.26, 19.54], [-4.35, 5.03, 21.32], [-6.53, -1.27, 22.22], [-6.56, 3.79, 23.19], [-6.54, -1.25, 24.92], [-6.6, 3.77, 25.93], [-4.49, 5.09, 26.71], [-10.88, 3.77, 7.15], [-8.71, -2.52, 7.98], [-0.0, 2.51, 8.89], [-8.7, -2.51, 10.62], [-0.0, 2.51, 11.53], [0.0, 0.0, 12.43], [-10.88, -1.26, 14.21], [0.0, 0.0, 15.1], [-8.7, -2.51, 15.99], [0.0, 0.0, 17.76], [-8.7, -2.51, 18.65], [-10.88, -1.26, 19.54], [-8.7, -2.51, 21.32], [-0.0, 2.53, 22.23], [-10.87, 3.76, 23.1], [-10.81, -1.15, 24.87], [-0.04, 7.5, 25.71], [-8.99, -2.4, 26.7], [-2.18, 3.77, 7.15], [-0.0, 5.02, 7.98], [-2.18, 6.28, 8.89], [-10.88, 1.26, 10.62], [-2.18, 6.28, 11.53], [-2.18, 3.77, 12.43], [-2.18, 6.28, 14.21], [-2.18, 3.77, 15.1], [-10.88, 1.26, 15.99], [-2.18, 3.77, 17.76], [0.0, 5.03, 18.65], [-2.18, 6.28, 19.54], [0.0, 5.03, 21.32], [-2.17, 6.27, 22.19], [-2.18, 3.76, 23.12], [-2.14, 6.18, 24.82], [-2.19, 3.76, 25.85], [-10.77, 1.3, 26.77], [-3.1, -0.49, 46.51], [-1.63, 5.16, 46.14], [-4.28, -0.49, 46.21], [-10.92, 3.28, 45.88], [-1.76, 5.16, 43.74], [-0.19, 7.05, 43.37], [-2.91, 5.16, 43.32], [-4.06, 1.4, 42.89], [-0.51, 7.0, 40.93], [-4.35, 5.21, 40.44], [-1.63, -0.44, 40.44], [-2.76, -0.35, 39.95], [-4.69, 5.12, 38.03], [-3.09, -0.44, 37.54], [-0.37, 5.21, 37.54], [-1.49, 1.54, 37.05], [-3.42, -0.54, 35.12], [-1.82, 5.21, 34.63], [-4.54, -0.44, 34.63], [-0.23, 7.19, 34.14], [-2.04, 5.25, 32.17], [-0.52, 7.16, 31.71], [-3.21, 5.26, 31.8], [-4.41, 1.5, 31.36], [-0.66, 7.26, 29.09], [-4.44, 5.26, 28.99], [-1.87, -0.29, 28.81], [-3.06, -0.33, 28.53], [-8.54, 3.28, 46.51], [-7.07, 1.4, 46.14], [-9.72, 3.28, 46.21], [-5.48, 3.28, 45.88], [-7.2, 1.39, 43.74], [-5.63, 3.28, 43.37], [-8.35, 1.39, 43.32], [-9.5, -2.37, 42.89], [-5.95, 3.23, 40.93], [-9.79, 1.44, 40.44], [-7.07, 3.33, 40.44], [-8.2, 3.42, 39.95], [-10.13, 1.35, 38.03], [-8.53, 3.33, 37.54], [-5.81, 1.44, 37.54], [-6.93, -2.23, 37.05], [-8.86, 3.23, 35.12], [-7.26, 1.44, 34.63], [-9.98, 3.33, 34.63], [-5.67, 3.42, 34.14], [-7.54, 1.49, 32.17], [-5.95, 3.39, 31.75], [-8.7, 1.5, 31.77], [-9.81, -2.3, 31.37], [-6.09, 3.48, 29.28], [-10.09, 1.47, 28.95], [-7.29, 3.32, 29.0], [-8.45, 3.19, 28.68], [-3.1, 3.28, 46.51], [-1.63, 1.4, 46.14], [-4.28, 3.28, 46.21], [-10.92, -0.49, 45.88], [-1.76, 1.39, 43.74], [-0.19, 3.28, 43.37], [-2.91, 1.39, 43.32], [-4.06, 5.16, 42.89], [-0.51, 3.23, 40.93], [-4.35, 1.44, 40.44], [-1.63, 3.33, 40.44], [-2.76, 3.42, 39.95], [-4.69, 1.35, 38.03], [-3.09, 3.33, 37.54], [-0.37, 1.44, 37.54], [-1.49, 5.31, 37.05], [-3.42, 3.23, 35.12], [-1.82, 1.44, 34.63], [-4.54, 3.33, 34.63], [-0.23, 3.42, 34.14], [-2.09, 1.48, 32.18], [-0.5, 3.35, 31.75], [-3.25, 1.49, 31.77], [-4.38, 5.27, 31.42], [-0.62, 3.23, 29.28], [-4.65, 1.52, 28.93], [-1.82, 3.26, 28.98], [-3.0, 3.31, 28.65], [-8.54, -0.49, 46.51], [-7.07, -2.37, 46.14], [-9.72, -0.49, 46.21], [-5.48, -0.49, 45.88], [-7.2, -2.38, 43.74], [-5.63, -0.49, 43.37], [-8.35, -2.38, 43.32], [-9.5, 1.4, 42.89], [-5.95, -0.54, 40.93], [-9.79, -2.32, 40.44], [-7.07, -0.44, 40.44], [-8.2, -0.35, 39.95], [-10.13, -2.42, 38.03], [-8.53, -0.44, 37.54], [-5.81, 5.21, 37.54], [-6.93, 1.54, 37.05], [-8.86, -0.54, 35.12], [-7.26, -2.32, 34.63], [-9.98, -0.44, 34.63], [-5.67, -0.35, 34.14], [-7.5, -2.28, 32.21], [-5.95, -0.39, 31.76], [-8.66, -2.29, 31.79], [-9.86, 1.5, 31.37], [-6.09, -0.47, 29.32], [-9.78, -2.29, 28.94], [-7.26, -0.36, 28.98], [-8.44, -0.26, 28.63]], "largest_force_eV_per_A": 0.076}, "notes_on_the_results": {"warnings": ["In the slab of CaCN₂, the elements' potentials have shifted from the bulk's by amounts that differ by 0.31 eV, and their mean places its edges."]}, "run_times": ["structure search with the learned potential PET-MAD and D3 (202 atoms): 541 s on 16 vCPUs (AMD EPYC).", "r²SCAN+rVV10 potentials and edges of a bulk crystal in our DFT code, 2 runs (3 to 4 atoms): 5 to 10 s each on 16 vCPUs (AMD EPYC).", "HSE06 band edges of a bulk crystal in our DFT code, 2 runs (3 to 4 atoms): 6 to 8 s each on 16 vCPUs (AMD EPYC, Intel Xeon).", "r²SCAN+rVV10 relaxation of a slab in our DFT code, 3 runs (90 to 202 atoms): 79 to 477 s each on 16 vCPUs (AMD EPYC, Intel Xeon).", "r²SCAN+rVV10 single point of a slab in our DFT code, 3 runs (90 to 202 atoms): 43 to 475 s each on 16 vCPUs (AMD EPYC, Intel Xeon)."]}